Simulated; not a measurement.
{"formula": "Eu3Po(SO4)4", "space_group": "Pm", "property": "Bader charges", "method": {"name": "r²SCAN, with Bader's analysis of the density", "program": "our DFT code", "known_error": "In our tests on over 100 crystals, our DFT code's and VASP's mean charges of an element differed by 0.01 e in the median, and by about 0.3 e at most, in perchlorates, where our DFT code's match a calculation with all the electrons."}, "notes": ["Sites are numbered by element in the order of the structure's list, and are given only where an element's atoms differ by 0.05 e or more.", "A Bader charge is not an oxidation state: in a salt it's usually smaller, and in an alloy it also counts how the atoms share the space.", "Our own script averages the atoms' charges, and gives any maximum of the density on a bond between two like atoms of a non-metal or metalloid to those atoms.", "The values leave out spin–orbit coupling.", "The remaining notes are on the crystal's structure and ground state.", "Nearly all the compounds of Po from which the hull is built are copies of like elements' compounds, so a missing competing phase is likelier than usual.", "r²SCAN puts Eu's filled 4f levels too high, which narrows the gap of a compound of divalent Eu or closes it, and its volume can be 5% too small.", "Without a U, r²SCAN can turn an insulating oxide or halide with moments into a metal.", "r²SCAN can give a metal moments that are too large, or that the real one lacks, and can choose the wrong order."], "caution": "Some of these results are doubtful; see the notes after them.", "values": {"mean_charges_e": null}, "structure": {"cell": {"a": 8.311, "b": 5.163, "c": 8.233, "beta": 93.98}, "sites": [["Eu", "1a", 0, 0, 0], ["Eu", "1a", 0.069, 0, 0.5065], ["Eu", "1b", 0.4092, 0.5, 0.0989], ["Po", "1b", 0.5625, 0.5, 0.5828], ["S", "1a", 0.4134, 0, 0.8553], ["S", "1a", 0.6738, 0, 0.3038], ["S", "1b", 0.0158, 0.5, 0.2356], ["S", "1b", 0.0768, 0.5, 0.7461], ["O", "1a", 0.321, 0, 0.0066], ["O", "1a", 0.3036, 0, 0.7092], ["O", "1a", 0.7675, 0, 0.1588], ["O", "1a", 0.7783, 0, 0.454], ["O", "1b", 0.1866, 0.5, 0.8949], ["O", "1b", 0.1624, 0.5, 0.5967], ["O", "1b", 0.923, 0.5, 0.0765], ["O", "1b", 0.9162, 0.5, 0.3728], ["O", "2c", -0.0241, 0.262, 0.7477], ["O", "2c", 0.1253, 0.2658, 0.2417], ["O", "2c", 0.5676, 0.2342, 0.3005], ["O", "2c", 0.515, 0.2374, 0.8638]], "relaxed_in": "r²SCAN", "starting_structure": "a guess, made by putting other elements into another crystal's structure, with its cell estimated from like compounds, by learned potentials and a fit to DFT's volumes"}, "ground_state": {"method": "r²SCAN", "program": "our DFT code", "energy_above_hull_meV_per_atom": 76, "magnetic_order": "antiferromagnetic"}, "notes_on_the_results": {"notes": ["A run for this analysis departs from the ground state's: a moment differs by 0.73 μB. So one of the two isn't converged, or they are in different states. For that reason its figures, which follow, don't count as the crystal's values.", "Bader charges, in e, as each element's mean: Eu +1.93, Po +0.80, S +4.07 and O −1.43.", "Where an element's atoms differ, their charges by site are: S1 +4.06, S2 +4.09, S3 +4.04, S4 +4.09, O1 −1.44, O2 −1.45, O3 −1.44, O4 −1.44, O5 −1.46, O6 −1.44, O7 −1.42, O8 −1.42, O9 −1.43, O10 −1.44, O11 −1.42 and O12 −1.40.", "The atoms' regions have mean volumes, in Å³, of: Eu 17.8, Po 39.2, S 3.4 and O 15.1.", "The remaining notes are on the crystal's structure and ground state.", "The crystal's relaxation moved far from the starting structure.", "Another structure of this formula, one built by analogy with a form of Ba₃PbS₄O₁₆, in space group Pm too but with its atoms arranged differently, lies 10 meV per atom below the crystal.", "Relaxing the crystal in its magnetic order failed or led to another order, so its structure is not its own minimum.", "The ground state's Fermi level lies less than 0.1 eV below a gap of about 0.7 eV, with 2 holes between them for every 48 atoms."]}, "run_times": {"this_property": ["Our DFT code, r²SCAN single point with Bader charges, with its SCF unconverged (48 atoms, 144 k-points, spin-polarised): 25 min on 16 vCPUs (AMD EPYC).", "Our DFT code, r²SCAN single point with Bader charges (48 atoms, 144 k-points, spin-polarised): 2.7 h on 32 vCPUs (Intel Xeon).", "Together these used 95 vCPU-hours."]}}